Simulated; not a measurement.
{"formula": "RhPdGe", "space_group": "Pnma", "property": "Bader charges", "method": {"name": "r²SCAN, with Bader's analysis of the density", "program": "our DFT code", "known_error": "In our tests on over 100 crystals, our DFT code's and VASP's mean charges of an element differed by 0.01 e in the median, and by about 0.3 e at most, in perchlorates, where our DFT code's match a calculation with all the electrons."}, "notes": ["A Bader charge is not an oxidation state: in a salt it's usually smaller, and in an alloy it also counts how the atoms share the space.", "Our own script averages the atoms' charges, and gives any maximum of the density on a bond between two like atoms of a non-metal or metalloid to those atoms.", "Electrons between the atoms, as in an electride, count as an atom's unless the density has a maximum there."], "values": {"mean_charges_e": {"Rh": -0.35, "Pd": -0.14, "Ge": 0.49}, "mean_basin_volumes_Å3": {"Rh": 15.6, "Pd": 15.9, "Ge": 12.3}}, "structure": {"cell": {"a": 5.972, "b": 3.961, "c": 7.42}, "sites": [["Rh", "4c", 0.1547, 0.25, 0.0678], ["Pd", "4c", 0.0344, 0.25, 0.6809], ["Ge", "4c", 0.2509, 0.25, 0.3838]], "relaxed_in": "r²SCAN", "starting_structure": "a guess, made by putting other elements into another crystal's structure, and relaxing or resizing it with learned potentials"}, "ground_state": {"method": "r²SCAN", "program": "our DFT code", "energy_above_hull_meV_per_atom": 0, "magnetic_order": "none"}, "run_times": {"this_property": ["Our DFT code, r²SCAN single point with Bader charges (12 atoms, 540 k-points): 18 s on 16 vCPUs (AMD EPYC)."]}}